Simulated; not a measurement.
{"formula": "Y7S8", "space_group": "Fm-3m", "property": "Bader charges", "method": {"name": "r²SCAN, with Bader's analysis of the density", "program": "our DFT code", "known_error": "In our tests on over 100 crystals, our DFT code's and VASP's mean charges of an element differed by 0.01 e in the median, and by about 0.3 e at most, in perchlorates, where our DFT code's match a calculation with all the electrons."}, "notes": ["Sites are numbered by element in the order of the structure's list, and are given only where an element's atoms differ by 0.05 e or more.", "A Bader charge is not an oxidation state: in a salt it's usually smaller, and in an alloy it also counts how the atoms share the space.", "Our own script averages the atoms' charges, and gives any maximum of the density on a bond between two like atoms of a non-metal or metalloid to those atoms.", "Electrons between the atoms, as in an electride, count as an atom's unless the density has a maximum there."], "values": {"mean_charges_e": {"Y": 1.81, "S": -1.59}, "charges_of_unlike_sites_e": {"Y1": 1.86, "Y2": 1.81, "S1": -1.72, "S2": -1.54}, "mean_basin_volumes_Å3": {"Y": 15.0, "S": 28.8}}, "structure": {"cell": {"a": 11.032}, "sites": [["Y", "4a", 0, 0, 0], ["Y", "24d", 0, 0.25, 0.25], ["S", "8c", 0.25, 0.25, 0.25], ["S", "24e", 0.2496, 0, 0]], "relaxed_in": "r²SCAN", "starting_structure": "a guess, made by putting other elements into another crystal's structure, and relaxing or resizing it with learned potentials"}, "ground_state": {"method": "r²SCAN", "program": "our DFT code", "energy_above_hull_meV_per_atom": 0, "magnetic_order": "none"}, "run_times": {"this_property": ["Our DFT code, r²SCAN single point with Bader charges (15 atoms, 7×7×7 k-mesh): 22 s on 4 vCPUs (AMD EPYC)."]}}